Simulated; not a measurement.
{"formula": "Ca2Te3O8", "space_group": "C2/c", "property": "elastic stiffness", "method": {"name": "r²SCAN, from the stresses under strains of about 1% with the atoms relaxed, at 0 K", "program": "dft", "known_error": "In our tests of r²SCAN on semiconductors and insulators without moments, the bulk modulus was typically 6% from the measured one (167 crystals), and the shear modulus 4%, mostly too high (57)."}, "notes": ["The constants are the independent ones, in Voigt's notation, with x along a and y in the plane of a and b.", "The first three moduli are a polycrystal's, as Hill's means of Reuss's and Voigt's bounds, and they give the sound speeds and the Debye temperature. The hydrostatic bulk modulus is a single crystal's, in the limit of zero pressure. The minimum conductivity is Cahill's estimate of what vibrations alone would carry in the same solid fully disordered, at high temperature, and isn't the crystal's.", "An elastically stable crystal can still have unstable vibrations.", "The values leave out spin–orbit coupling.", "The remaining notes are on the crystal's structure and ground state.", "The gap in r²SCAN is typically 20 to 30% too narrow, by our tests."], "caution": "The crystal's structure or ground state is in some doubt; see the notes after the results.", "values": {"bulk_modulus_GPa": 28.3, "shear_modulus_GPa": 19.9, "young_modulus_GPa": 48.4, "poisson_ratio": 0.21, "elastically_stable": true, "elastic_constants_GPa": {"C11": 70.4, "C12": 16.7, "C13": 5.6, "C22": 64.3, "C23": 8.5, "C33": 59.7, "C44": 17.3, "C55": 21.2, "C66": 15.2, "C15": 4.2, "C25": 11.5, "C35": -12.0, "C46": -2.3}, "density_g_per_cm3": 4.07, "hydrostatic_bulk_modulus_GPa": 28.1, "bulk_modulus_bounds_GPa": [28.1, 28.4], "shear_modulus_bounds_GPa": [18.2, 21.6], "universal_anisotropy_index": 0.96, "bulk_over_shear_modulus": 1.42, "young_moduli_along_x_y_z_GPa": [65.6, 51.6, 48.8], "linear_compressibilities_along_x_y_z_per_TPa": [10.5, 10.9, 14.2], "longitudinal_sound_speed_km_per_s": 3.67, "transverse_sound_speed_km_per_s": 2.21, "mean_sound_speed_km_per_s": 2.45, "debye_temperature_K": 275, "minimum_lattice_thermal_conductivity_W_per_m_K": 0.64}, "structure": {"cell": {"a": 13.518, "b": 5.774, "c": 12.435, "beta": 96.18}, "sites": [["Ca", "8f", 0.2272, 0.1898, 0.3534], ["Te", "4e", 0, 0.8813, 0.25], ["Te", "8f", 0.1417, 0.1729, 0.0648], ["O", "8f", 0.0666, 0.0786, 0.3509], ["O", "8f", 0.1199, 0.0971, 0.6522], ["O", "8f", 0.1973, 0.3447, 0.1825], ["O", "8f", 0.244, 0.4835, 0.974]], "relaxed_in": "r²SCAN", "starting_structure": "a guess, made by putting other elements into another crystal's structure, and relaxing or resizing it with learned potentials"}, "ground_state": {"method": "r²SCAN", "program": "dft", "energy_above_hull_meV_per_atom": 16, "magnetic_order": "none"}, "notes_on_the_results": {"notes": ["The remaining notes are on the crystal's structure and ground state.", "Another structure of this formula, one built by analogy with a form of Pb₂Te₃O₈, in space group Cmcm, lies 12 meV per atom below the crystal."]}, "run_times": {"this_property": ["r²SCAN relaxation in a fixed cell for the elastic constants, 9 runs (26 atoms, 50 k-points): from 18 s (4 steps) to 57 s (8 steps) on 16 vCPUs (AMD EPYC), summing to 6.0 min."]}}